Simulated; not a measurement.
{"series": "Ordered monolayers: R–PO(OH)₂ → RPO₃H* + ½ H₂; bare Al(111); 2.42 molecules per nm²", "what_changes": "the tail", "about": "These values are gathered from the members' own records, and the series may have further members that aren't given here. A pair of members is compared in the methods that have both. The methods disagree on it if two put it in opposite orders, each by more than any stated margin, and it's otherwise too close to tell if one is within that margin. Signs are counted likewise. A percentage is null where the mean size is within the margin. Agreement between methods doesn't show that they're right.", "quantities": [{"quantity": "the energy of the equation, per molecule, in eV", "methods_and_checks": ["Plane-wave PAW DFT in VASP 6.6.1, at 0 K with no vibrations. rev-vdW-DF2 relaxed the structures, and r²SCAN+rVV10, optB88-vdW and BEEF-vdW are single points on those. This slab is thin: in single points with six more planes, three layers bound 0.05 to 0.14 eV (3 to 4%) more weakly, and their changes of work function were up to 0.1 eV (8%) more negative. These calculations missed our marks against measured monolayers, as their changes of work function are off by 69 to 87%, mostly too negative, and their energies are unchecked. A second, harder search of 55 random layers found a packing over 0.1 eV lower for 3 of them, by up to 0.3 eV (16%). It moved their changes of work function, which depend strongly on the packing, by about 0.14 eV (12%) on average, and by up to 1.6 eV."], "members": [{"member": "R = 1H,1H,2H,2H-perfluorohexyl", "rev-vdW-DF2": -2.81, "r²SCAN+rVV10": -2.88, "optB88-vdW": -3.19, "BEEF-vdW": -2.71}, {"member": "R = 1H,1H,2H,2H-perfluorodecyl", "rev-vdW-DF2": -3.08, "r²SCAN+rVV10": -3.22, "optB88-vdW": -3.73, "BEEF-vdW": -2.99}], "agreement": {"margin": 0.1, "all methods": {"on_each_member's_sign": {"agree": 2, "disagree": 0}, "on_each_pair's_order": {"agree": 1, "disagree": 0}}, "r²SCAN+rVV10 against rev-vdW-DF2": {"on_each_member's_sign": {"agree": 2, "disagree": 0}, "on_each_pair's_order": {"agree": 1, "disagree": 0}, "mean_difference": -0.105, "mean_absolute_difference_as_percent_of_the_mean_size": 3.6, "mean_absolute_difference_in_changes_between_members_as_percent_of_their_mean_size": 25.9}, "optB88-vdW against rev-vdW-DF2": {"on_each_member's_sign": {"agree": 2, "disagree": 0}, "on_each_pair's_order": {"agree": 1, "disagree": 0}, "mean_difference": -0.515, "mean_absolute_difference_as_percent_of_the_mean_size": 17.5, "mean_absolute_difference_in_changes_between_members_as_percent_of_their_mean_size": 100.0}, "BEEF-vdW against rev-vdW-DF2": {"on_each_member's_sign": {"agree": 2, "disagree": 0}, "on_each_pair's_order": {"agree": 1, "disagree": 0}, "mean_difference": 0.095, "mean_absolute_difference_as_percent_of_the_mean_size": 3.2, "mean_absolute_difference_in_changes_between_members_as_percent_of_their_mean_size": 3.7}}}, {"quantity": "the change of work function, in eV", "methods_and_checks": ["Plane-wave PAW DFT in VASP 6.6.1, at 0 K with no vibrations. rev-vdW-DF2 relaxed the structures, and r²SCAN+rVV10, optB88-vdW and BEEF-vdW are single points on those. This slab is thin: in single points with six more planes, three layers bound 0.05 to 0.14 eV (3 to 4%) more weakly, and their changes of work function were up to 0.1 eV (8%) more negative. These calculations missed our marks against measured monolayers, as their changes of work function are off by 69 to 87%, mostly too negative, and their energies are unchecked. A second, harder search of 55 random layers found a packing over 0.1 eV lower for 3 of them, by up to 0.3 eV (16%). It moved their changes of work function, which depend strongly on the packing, by about 0.14 eV (12%) on average, and by up to 1.6 eV."], "members": [{"member": "R = 1H,1H,2H,2H-perfluorohexyl", "rev-vdW-DF2": -0.69, "r²SCAN+rVV10": -0.77, "optB88-vdW": -0.67, "BEEF-vdW": -0.62}, {"member": "R = 1H,1H,2H,2H-perfluorodecyl", "rev-vdW-DF2": -0.07, "r²SCAN+rVV10": -0.13, "optB88-vdW": -0.04, "BEEF-vdW": -0.01}], "agreement": {"margin": 0.3, "all methods": {"on_each_member's_sign": {"agree": 1, "disagree": 0, "too_close_to_tell": 1}, "on_each_pair's_order": {"agree": 1, "disagree": 0}}, "r²SCAN+rVV10 against rev-vdW-DF2": {"on_each_member's_sign": {"agree": 1, "disagree": 0, "too_close_to_tell": 1}, "on_each_pair's_order": {"agree": 1, "disagree": 0}, "mean_difference": -0.07, "mean_absolute_difference_as_percent_of_the_mean_size": 18.4, "mean_absolute_difference_in_changes_between_members_as_percent_of_their_mean_size": 3.2}, "optB88-vdW against rev-vdW-DF2": {"on_each_member's_sign": {"agree": 1, "disagree": 0, "too_close_to_tell": 1}, "on_each_pair's_order": {"agree": 1, "disagree": 0}, "mean_difference": 0.025, "mean_absolute_difference_as_percent_of_the_mean_size": 6.6, "mean_absolute_difference_in_changes_between_members_as_percent_of_their_mean_size": 1.6}, "BEEF-vdW against rev-vdW-DF2": {"on_each_member's_sign": {"agree": 1, "disagree": 0, "too_close_to_tell": 1}, "on_each_pair's_order": {"agree": 1, "disagree": 0}, "mean_difference": 0.065, "mean_absolute_difference_as_percent_of_the_mean_size": 17.1, "mean_absolute_difference_in_changes_between_members_as_percent_of_their_mean_size": 1.6}}}]}